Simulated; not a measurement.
{"formula": "Ba2YO3Br", "space_group": "P4/nmm", "property": "lattice thermal conductivity", "of": {"temperature_K": 300}, "method": {"name": "harmonic phonons by finite displacements in r²SCAN", "program": "Our DFT code for the forces and phonopy 4.13 for the interpolation, with our own scripts for the force constants and sums", "known_error": "In our tests of r²SCAN, 11 of 136 crystals with a measured structure had an imaginary mode, and in 7 crystals whose lowest mode was at 20i to 73i cm⁻¹, VASP's lay within 9 cm⁻¹ of it."}, "notes": ["The remaining notes are on the crystal's structure and ground state.", "The gap in r²SCAN is typically 20 to 30% too narrow, by our tests."], "caution": "Some of these results are doubtful; see the notes after them.", "structure": {"origin_choice": 2, "cell": {"a": 4.42, "c": 15.29}, "sites": [["Ba", "2c", 0.25, 0.25, 0.092], ["Ba", "2c", 0.25, 0.25, 0.3411], ["Y", "2c", 0.25, 0.25, 0.7888], ["O", "2c", 0.25, 0.25, 0.9289], ["O", "4f", 0.75, 0.25, 0.233], ["Br", "2c", 0.25, 0.25, 0.5769]], "relaxed_in": "r²SCAN", "starting_structure": "a guess, made by putting other elements into another crystal's structure, and relaxing or resizing it with learned potentials"}, "values": {"conductivity_W_per_m_K": null}, "ground_state": {"method": "r²SCAN", "program": "our DFT code", "energy_above_hull_meV_per_atom": 0, "magnetic_order": "none"}, "notes_on_the_results": {"notes": ["No conductivity was calculated, since the Boltzmann equation needs every phonon to be real.", "There are imaginary modes at 6 of the 8 wavevectors that were calculated. The lowest calculated mode is 81i cm⁻¹ at M. It has 68% of its kinetic energy on O and 30% on Ba, and moves the atoms mostly perpendicular to c. O moves furthest. So the crystal would distort at 0 K, unless zero-point motion prevents it. Heat can make such a structure stable, which harmonic phonons can't show."]}, "run_times": {"this_property": ["Our DFT code, r²SCAN single point, 13 runs (14 atoms, 64 k-points): 22 to 50 s each on 4 vCPUs (Intel Xeon), summing to 6.5 min.", "Our DFT code, r²SCAN single point, 42 runs: from 8 s (28 atoms, 32 k-points) to 84 s (56 atoms, 16 k-points) on 16 vCPUs, summing to 22 min.", "Our DFT code, r²SCAN DFPT permittivity and Born charges with their ground state (14 atoms, 32 k-points, further k-points of its own for the field's response): 13 s on 16 vCPUs (Intel Xeon).", "phonopy, phonon spectrum and thermal properties from given force constants (14 atoms): 2 s on 4 vCPUs (AMD EPYC).", "phonopy, phonon density of states from given force constants (14 atoms): 2 s on 4 vCPUs (AMD EPYC).", "Together these used 6.5 vCPU-hours."]}}